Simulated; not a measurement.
{"formula": "Y12SnSi4S28", "space_group": "P1", "property": "orbital make-up of the electronic states", "method": {"name": "r²SCAN, with Löwdin's projections of the states", "program": "our DFT code", "known_error": "In our tests on 61 crystals, our DFT code and VASP agreed within 0.05 eV on a centre and 1 point on a share nine times in ten, but another choice of orbitals often changes a share by 10 to 60% of itself, and typically moves a centre by 0.1 eV, or by 0.3 for an early metal's d and 0.7 for a metal's p."}, "notes": ["Our DFT code projects the states on free atoms' orbitals, made orthogonal by Löwdin's method, and our own script averages over energy, so counts and shares are approximate.", "A shell's centre is the mean energy of the middle 80% of its filled states, over all its element's atoms, and its marks are the means around their 10% and 90% points. Its count includes its share of the bonds, so a formally empty shell has one too.", "Energies are from the valence-band top, and states are counted down to −17 eV. A shell may have gaps between its marks, so its centre is a mean and needn't be a level. Weight in a distant band can pull a mark far out, and the centre too.", "The shares of the highest filled and the lowest empty state are means over any states that are degenerate with them. Those within 0.3 eV can differ, since a flatter band nearby can outweigh that state.", "The rest of the states lies in shells that aren't named, such as most elements' outer s, or in no orbital, as between the atoms. Most metals' empty p shells aren't projected on, so their neighbours' counts and shares take in part of that weight.", "The d shell of Y is wide enough to take in part of the neighbours' states, so its weight in the filled states can be too high.", "These states are calculated without spin–orbit coupling, which would split Sn 5p.", "The remaining notes are on the crystal's structure and ground state.", "The gap in r²SCAN is typically 20 to 30% too narrow, by our tests."], "values": {"filled_shells": {"Y 4d": {"electrons_per_atom": 1.7, "centre_eV": null, "lower_mark_eV": null, "upper_mark_eV": -0.9}, "Sn 5s": {"electrons_per_atom": 1.1, "centre_eV": -8.54, "lower_mark_eV": -13.4, "upper_mark_eV": -5.4}, "Sn 5p": {"electrons_per_atom": 2.0, "centre_eV": null, "lower_mark_eV": null, "upper_mark_eV": -2.6}, "Si 3p": {"electrons_per_atom": 2.2, "centre_eV": null, "lower_mark_eV": null, "upper_mark_eV": -2.7}, "S 3p": {"electrons_per_atom": 4.7, "centre_eV": -2.29, "lower_mark_eV": -4.7, "upper_mark_eV": -0.6}}, "shares_within_0.3_eV_of_the_valence_band_top_percent": {"S 3p": 90, "Y 4d": 7, "the rest": 3}, "shares_within_0.3_eV_of_the_conduction_band_bottom_percent": {"S 3p": 38, "Sn 5s": 34, "Y 4d": 18, "Si 3p": 1, "the rest": 10}, "shares_of_the_highest_filled_state_percent": {"S 3p": 91, "Y 4d": 7, "the rest": 2}, "shares_of_the_lowest_empty_state_percent": {"S 3p": 34, "Sn 5s": 34, "Y 4d": 21, "the rest": 10}}, "structure": {"cell": {"a": 9.852, "b": 11.456, "c": 11.383, "alpha": 120.12, "beta": 115.61, "gamma": 90.01}, "sites": [["Y", "1a", 0, 0, 0], ["Y", "1a", -0.0003, 0.5346, 0.02], ["Y", "1a", 0.0909, 0.821, 0.5885], ["Y", "1a", 0.1038, 0.3024, 0.6087], ["Y", "1a", 0.2135, 0.9355, 0.3634], ["Y", "1a", 0.2386, 0.4638, 0.3782], ["Y", "1a", 0.5014, 0.0505, 0.1004], ["Y", "1a", 0.5195, 0.5811, 0.112], ["Y", "1a", 0.6417, 0.211, 0.8691], ["Y", "1a", 0.6484, 0.6973, 0.8915], ["Y", "1a", 0.7305, 0.5067, 0.4656], ["Y", "1a", 0.7418, 0.9831, 0.457], ["Sn", "1a", 0.8707, 0.2287, 0.2383], ["Si", "1a", 0.2014, 0.7518, 0.8961], ["Si", "1a", 0.2056, 0.2632, 0.9161], ["Si", "1a", 0.536, 0.3427, 0.5693], ["Si", "1a", 0.5367, 0.8466, 0.5737], ["S", "1a", 0.0199, 0.4698, 0.4844], ["S", "1a", 0.0354, 0.0056, 0.503], ["S", "1a", 0.1233, 0.1594, 0.3305], ["S", "1a", 0.1251, 0.6667, 0.336], ["S", "1a", 0.2014, 0.5718, 0.9019], ["S", "1a", 0.2044, 0.0759, 0.9092], ["S", "1a", 0.2805, 0.9379, 0.1245], ["S", "1a", 0.2931, 0.453, 0.1408], ["S", "1a", 0.3388, 0.7831, 0.807], ["S", "1a", 0.3552, 0.2986, 0.8387], ["S", "1a", 0.3914, 0.4565, 0.6531], ["S", "1a", 0.3963, 0.9648, 0.6596], ["S", "1a", 0.451, 0.8047, 0.3459], ["S", "1a", 0.4511, 0.3054, 0.3426], ["S", "1a", 0.5314, 0.1546, 0.56], ["S", "1a", 0.5417, 0.6672, 0.5834], ["S", "1a", 0.6071, 0.8225, 0.1408], ["S", "1a", 0.6246, 0.3, 0.1414], ["S", "1a", 0.7096, 0.4898, 0.9823], ["S", "1a", 0.7093, 0.9869, 0.9843], ["S", "1a", 0.7628, 0.4869, 0.7103], ["S", "1a", 0.7643, 0.9914, 0.7161], ["S", "1a", 0.7739, 0.6973, 0.3974], ["S", "1a", 0.7754, 0.1937, 0.3983], ["S", "1a", 0.9631, 0.787, 0.0718], ["S", "1a", 0.9673, 0.2744, 0.0883], ["S", "1a", 0.9775, 0.2671, 0.7765], ["S", "1a", 0.9766, 0.7544, 0.7484]], "relaxed_in": "r²SCAN", "starting_structure": "a guess, made by putting other elements into another crystal's structure, and relaxing or resizing it with learned potentials"}, "ground_state": {"method": "r²SCAN", "program": "our DFT code", "energy_above_hull_meV_per_atom": 5, "magnetic_order": "none"}, "notes_on_the_results": {"notes": ["Part of Y 4d lies far down, among the s bands, which pull its lower mark down to −11.7 eV, and can pull its centre too, which comes out at −3.41 eV, so neither is given as a value.", "Part of Sn 5p lies far down, among the s bands, which pull its lower mark down to −12.5 eV, and can pull its centre too, which comes out at −6.53 eV, so neither is given as a value.", "Part of Si 3p lies far down, among the s bands, which pull its lower mark down to −12.7 eV, and can pull its centre too, which comes out at −7.05 eV, so neither is given as a value."]}, "run_times": {"this_property": ["Our DFT code, r²SCAN single point with density of states (45 atoms, 3×3×3 k-mesh, 252-point k-mesh for the density of states): 13 min on 16 vCPUs (AMD EPYC)."]}}